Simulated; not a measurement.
{"property": "local vibrational modes of a defect", "host": "hafnon, HfSiO₄", "formula": "HfSiO4", "defect": "La on a site of Hf paired with Si on a site of Hf", "symbol": "La_Hf–Si_Hf", "charge": "-2", "space_group_of_the_host": "I4_1/amd", "series": ["Local modes of Si on a site of Hf paired with another defect, in hafnon, HfSiO₄", "Local modes of La_Hf–Si_Hf in hafnon, HfSiO₄, by charge", "Local modes of La_Hf–Si_Hf(-2) across hosts"], "method": "Every value is calculated by DFT, and not measured, in the plane-wave PAW program VASP 6.6.1, and is in the meta-GGA r²SCAN unless it's under another method's name. The cell has 96 sites, on the lattice of r²SCAN in our DFT code, with one mean-value k-point, a cutoff of 500 eV and the PAW files Hf_sv_GW, La_GW, O_GW_new and Si. Its charge has a uniform background, and its forces no correction for that. Each run began with a rough one in PBEsol, from neutral atoms, whose mismatch in charge can set off a BRMIX warning there. The form and spin that it starts from were the lowest at this charge in HSE06, in a search of many sites, shapes and spins in our DFT code, on an earlier build, in which this charge is stable for some Fermi levels. That leaves out states whose carrier spreads into the host's bands. Such a search misses a lower form in about 4% of cases. r²SCAN relaxed that start, and moved the light atom (Si#1) by ±0.02 Å along three axes. The other force constants began as the perfect supercell's in r²SCAN, with guessed springs for new bonds. Those that a local mode needs were then calculated, by further moves along it, until at least 95% of it lay along calculated moves. That analysis is by our own code. To compare methods, the screened hybrid HSE06 and the GGAs PBEsol and RPBE were each set to relax the defect in that cell, and to move one light atom there along its stiffest axis. All keep that one lattice. Each method's own would change its values. There is no dispersion term, spin–orbit coupling, temperature or zero-point expansion of the lattice.", "lab_check": "For modes of heavier atoms, r²SCAN passed a check against 45 measured lines in semiconductors, with none in an oxide. It found no mode for one. Its harmonic values of the rest were 2.0% off on average and 9% at worst, and its changes between defects in one host were 8% off, with the right sign in 269 of the 270 that were over 3%. HSE06 was about 2% off, and PBEsol and RPBE 3 to 4% too low. Over both H and heavier atoms, 45 isotope shifts were 4.6% off. Most of the measured lines were read in abstracts, reviews and tables, and no mode in a gap of the host's bands was among them.", "known_error": "In 95 defects in oxides, nitrides and other crystals with wide gaps, a cell of about twice this size changed local modes by 0.5% on average and 2.6% at most, but for one that relaxed otherwise. A 2×2×2 k-mesh changed those of about 120 defects by 0.2% on average and 3% at most. Harder PAW files at 950 eV changed 115 defects' modes by 0.5% on average and 7% at most. Moving every atom changed three defects' by at most 0.2%. A mode near a band's edge can count as local in one cell and not in another, and one can be missed if it's weakly localised, above all in a gap, or if it lies mostly on a displaced neighbour. Under 1,000 cm⁻¹ HSE06's values, which come from its forces, are now and then rough. ", "definitions": "A local mode here lies outside the perfect crystal's phonon bands (over 1% above their top, or in a gap and 2.5% clear of them), and has at least 30% of its kinetic energy on the light atoms and their neighbours. The defect's other atoms may have modes of their own, which are given apart, and only where they were calculated and lie over 2% above the bands. The point group is that of the atoms within about 3 Å of the defect, to 0.05 Å. Modes that it makes degenerate are given as one, at their mean, since the cell's shape and its k-points can split them, and can lower the point group too. Wavenumbers are harmonic unless they're called anharmonic, and are for each element's commonest isotope. Whether a mode shows in infrared absorption or Raman scattering isn't calculated. A light atom's force constants and own wavenumbers are with every other atom held, along its three principal axes, and aren't lines of a spectrum. Its quartiles are those of the wavenumbers among which its kinetic energy along that axis is shared once all atoms move. Inside the host's bands these are rough, since they rest mostly on the perfect crystal's force constants, and are no sharp lines. A small v is a vacancy.", "structure_in_r²SCAN": {"shape": "One La lies on an 8-fold site of Hf, with 8 O at 2.27 to 2.48 Å. One Si lies 0.56 Å from an 8-fold site of Hf, with 3 O at 1.71 to 1.77 Å. Those two atoms are 3.28 Å apart.", "point_group": "C1", "atoms_Å": {"Si#1": "0.000 0.000 0.000", "O#2": "1.573 0.230 0.629", "O#3": "-0.266 -1.684 -0.295", "O#4": "0.543 0.252 -1.668", "La#5": "2.913 0.406 -1.456"}, "largest_force_left_eV/Å": 0.007}, "electrons_in_r²SCAN": {"net_spin_μB": 1, "moments_in_the_atoms'_spheres_μB": {"Si#1": 0.4}, "least_gap_within_one_spin_at_the_k_point_eV": 2.88, "energies_of_other_net_spins_above_it_unrelaxed_eV": {"3 μB": 5.8}}, "top_of_the_host's_phonon_bands_in_r²SCAN": "1117 cm⁻¹, from the force constants of a perfect cell of 180 sites. Those lack the long-range field of the longest longitudinal optical waves, which may lie higher, or in a gap. Without that field a gap among the optical bands can also close, and a mode in it then isn't listed.", "local_modes": "In r²SCAN none was found about Si#1, whose motion is shared among the host's own modes, or only weakly localised.", "light_atoms_in_r²SCAN": [{"atom": "Si#1", "neighbours_Å": {"O#2": 1.71, "O#3": 1.73, "O#4": 1.772}, "principal_axes": [{"axis": "-0.76 -0.54 -0.36", "force_constant_eV/Å²": 25.4, "own_wavenumber_cm⁻¹": 497, "quartiles_cm⁻¹": [300, 450, 560]}, {"axis": "-0.64 0.73 0.26", "force_constant_eV/Å²": 16.8, "own_wavenumber_cm⁻¹": 405, "quartiles_cm⁻¹": [260, 360, 440]}, {"axis": "-0.12 -0.43 0.90", "force_constant_eV/Å²": 14.6, "own_wavenumber_cm⁻¹": 376, "quartiles_cm⁻¹": [50, 280, 450]}]}], "own_wavenumber_of_Si#1_along_its_stiffest_axis": {"by_method_cm⁻¹": {"r²SCAN": 497, "HSE06": 499, "PBEsol": 448, "RPBE": 449}, "methods'_range_as_%_of_their_mean": 10.8}, "bonds_by_method_Å": {"mean from Si#1 to O#2, O#3 and O#4": {"r²SCAN": 1.737, "HSE06": 1.734, "PBEsol": 1.773, "RPBE": 1.767}}, "host_crystal": {"primitive_cell_Å": ["3.2906 3.2906 2.9854", "-3.2906 -3.2906 2.9854", "3.2906 -3.2906 -2.9854"], "supercell_matrices": {"96 sites": [[-2, 0, 0], [0, 0, -2], [-2, -2, -2]]}}, "run_times": ["r²SCAN relaxation, force constants and local modes, in VASP, in the small cell (96 atoms): 3,325 s on 16 vCPUs (AMD EPYC).", "HSE06 relaxation and displacements, in VASP, in the small cell (96 atoms): 8,183 s on 32 vCPUs (AMD EPYC).", "PBEsol relaxation and displacements, in VASP, in the small cell (96 atoms): 2,630 s on 16 vCPUs (Intel Xeon).", "RPBE relaxation and displacements, in VASP, in the small cell (96 atoms): 1,870 s on 16 vCPUs (AMD EPYC).", "r²SCAN single point at another spin, in VASP, in the small cell (96 atoms): 312 s on 16 vCPUs (Intel Xeon)."]}